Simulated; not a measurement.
{"material": "Pnnm RuP₂(101) on R-3m LaCuO₂(01-12)", "family": "junctions of semiconductors and insulators", "design": {"substrate": "LaCuO2", "film": "RuP2", "fit": 1}, "method": "One abrupt interface between two stoichiometric slabs in vacuum, at 0 K, with the film strained to the substrate. Indices are on the axes of each space group's standard setting. Each crystal was relaxed beforehand in r²SCAN+rVV10 in VASP. The learned potential PET-MAD ranked its faces and endings, and with D3 chose the arrangement, and but for magnetic metals and some other magnets set the film's thinning and inner displacements and each slab's far face, which DFT holds as they are. r²SCAN+rVV10 in our DFT code (PAW, 480 eV, dipole correction) relaxed up to 6 Å on each side of the interface, and the same atoms of each slab alone, for up to three pairs of endings. The values are those of the pair with the highest work of separation less the cost of its two cuts, which is the potential's less what the bare slabs gain in DFT. Band edges are those of the unstrained bulk crystals in HSE06, plus any spin–orbit shift from r²SCAN in VASP, lined up by the atoms' potentials in each slab's middle, and followed to the interface along any field there.", "check_against_measurements": {"summary": "The valence offsets were compared with published measurements on 103 pairs, whatever face was measured, and the conduction offsets on 40, many of them derived from measured gaps. They were 0.91 and 0.93 eV off (root mean square). Half of the valence offsets were within 0.38 eV, but 19 missed by over 1 eV, and the worst by 3.9 eV. Sorted afterwards, those with a face that is said to be made neutral by a partly filled plane, or with a warning of a field, did no better than predicting no change, and those with a gap of over 6 eV were about 1.2 eV off. The work and the dipole are unchecked. About a fifth of the library was added after this comparison: most of its magnets, ordered alloys and semimetals, every crystal of over 24 atoms, and those with Pr, Nd or a noble gas.", "properties": {"valence offset": {"bar": "missed, with a mean error in a change of 0.92 eV, against a bar of 0.35 and 1.76 for predicting no change", "least_change_taken_as_resolved": "0.95 eV"}, "conduction offset": {"bar": "missed, with a mean error in a change of 0.70 eV, against a bar of 0.35 and 1.42 for predicting no change", "least_change_taken_as_resolved": "0.95 eV"}}}, "known_limit": "Our DFT code often warns that a k-mesh, which is shifted off Γ, lacks the crystal's symmetry. For 107 bulk crystals with that warning, the HSE06 gaps were within 0.1 eV of VASP's. Its effect on the slabs is untested.", "warnings": ["Nothing tests how far the two crystals would react in time, or whether this interface could be grown. Other faces, endings or oxygen contents can give very different values."], "caution": "Some of these results are doubtful; see the notes after them.", "substrate": {"formula": "LaCuO2", "space_group": "R-3m", "lattice_lengths_A": [3.832, 3.832, 16.906], "face": "(01-12)", "cells_in_the_ending": 1, "outer_planes_before_relaxing": "O, LaCu at 0.7 Å, O at 1.3 Å", "on_the_relaxed_bare_face": "each element's outermost atom lies at a depth of 0.0 Å for O, 0.5 Å for La and 0.6 Å for Cu", "hse06_gap_eV": 3.82, "r2scan_rvv10_gap_without_spin_orbit_coupling_eV": 2.72, "spin_orbit_coupling_included": true, "bare_ionisation_energy_eV": 5.32, "bare_electron_affinity_eV": 1.51}, "film": {"formula": "RuP2", "space_group": "Pnnm", "lattice_lengths_A": [5.105, 5.891, 2.889], "face": "(101)", "cells_in_the_ending": 1, "outer_planes_before_relaxing": "P₂, Ru₂ at 0.4 Å, P₂ at 0.8 Å, P₂ at 2.5 Å", "on_the_relaxed_bare_face": "each element's outermost atom lies at a depth of 0.0 Å for P and 0.4 Å for Ru", "note": "The lattice lengths are the unstrained crystal's, and the bare levels the strained film's.", "hse06_gap_eV": 1.05, "r2scan_rvv10_gap_without_spin_orbit_coupling_eV": 0.61, "spin_orbit_coupling_included": true, "bare_ionisation_energy_eV": 5.58, "bare_electron_affinity_eV": 4.54}, "fit": "2 cells of RuP₂(101) on 3 of LaCuO₂(01-12), with [010] along [01-1-1], in 69.6 Å² and 180 atoms; the film is strained by +2.8% and −2.0% in the plane and +0.0% along its normal", "values": {"valence_offset_eV": 1.77, "conduction_offset_eV": -1.0, "work_of_separation_J_per_m2": 1.47, "shortest_distance_across_A": 1.67, "interface_dipole_eV": 2.03, "alignment": "straddling (type I), with the lower conduction edge in RuP₂ and the higher valence edge in RuP₂"}, "standard_errors": {}, "definitions": {"valence_offset_eV": "The film's valence edge less the substrate's.", "conduction_offset_eV": "The film's conduction edge less the substrate's.", "work_of_separation_J_per_m2": "The energy to part the interface into two relaxed slabs, with the film still strained.", "shortest_distance_across_A": "The shortest distance between an atom of the substrate and one of the film.", "interface_dipole_eV": "How far joining raises the film's levels against the substrate's, from where a common vacuum level puts them."}, "search": ["the learned potential PET-MAD, with D3's dispersion, relaxed 32 placings, and has a work of separation of 1.45 J/m² for this one", "LaCuO₂ ends, before relaxing and in one cell of its face, in O, LaCu at 0.7 Å, O at 1.3 Å", "RuP₂ ends, before relaxing and in one cell of its face, in P₂, Ru₂ at 0.4 Å, P₂ at 0.8 Å, P₂ at 2.5 Å"], "other_endings": [], "bonding": "shortest distance across 1.67 Å (P–O, the film's atom first); contacts within 1.17 times their covalent radii and 0.7 Å of both atoms' shortest: P–O 2.9 per nm² at 1.67 Å, P–Cu 5.7 per nm² at 2.18–2.42 Å, Ru–O 2.9 per nm² at 2.32–2.33 Å, Ru–Cu 2.9 per nm² at 2.68–2.78 Å, P–La 4.3 per nm² at 3.12–3.53 Å, Ru–La 1.4 per nm² at 3.35 Å", "structure": {"cell_A": [[0.0, 6.054, 0.0], [-11.496, 0.0, 0.0], [0.0, 0.0, 53.76]], "symbols": "O La Cu O O La Cu O O La Cu O O La Cu O O La Cu O O La Cu O O La Cu O O La Cu O O La Cu O O La Cu O O La Cu O O La Cu O O La Cu O O La Cu O O La Cu O O La Cu O O La Cu O O La Cu O P P Ru Ru P P P P Ru Ru P P P P Ru Ru P P P P Ru Ru P P P P Ru Ru P P P P Ru Ru P P P P Ru Ru P P P P Ru Ru P P P P Ru Ru P P P P Ru Ru P P P P Ru Ru P P P P Ru Ru P P P P Ru Ru P P P P Ru Ru P P P P Ru Ru P P P P Ru Ru P P P P Ru Ru P P P P Ru Ru P P", "substrate_atoms": 72, "positions_from_the_learned_potential_A": [[-7.66, 4.65, 7.39], [-5.74, 5.85, 7.88], [-7.66, 2.96, 7.97], [-3.83, 1.24, 8.47], [-5.74, 5.86, 10.23], [-7.66, 1.18, 10.87], [-5.74, 4.19, 10.9], [-5.75, 2.51, 11.54], [-7.66, 1.06, 13.31], [-5.75, 2.42, 13.96], [-7.66, 5.44, 13.96], [-3.83, 3.77, 14.62], [-5.75, 2.28, 16.4], [-7.66, 3.63, 17.05], [-5.75, 0.6, 17.05], [-5.75, 4.98, 17.71], [-7.7, 3.52, 19.51], [-5.75, 4.86, 20.11], [-7.64, 1.85, 20.2], [-3.88, 0.14, 20.89], [-5.79, 4.5, 22.48], [-7.59, 5.85, 23.29], [-5.75, 2.85, 23.28], [-5.64, 1.08, 23.71], [-3.83, 4.65, 7.39], [-1.91, 5.85, 7.88], [-3.83, 2.96, 7.97], [-11.49, 1.24, 8.47], [-1.91, 5.86, 10.23], [-3.83, 1.18, 10.87], [-1.91, 4.19, 10.9], [-1.92, 2.51, 11.54], [-3.83, 1.06, 13.31], [-1.92, 2.42, 13.96], [-3.83, 5.44, 13.96], [-0.0, 3.77, 14.62], [-1.92, 2.28, 16.4], [-3.83, 3.63, 17.05], [-1.92, 0.6, 17.05], [-1.92, 4.98, 17.71], [-3.8, 3.5, 19.51], [-1.93, 4.95, 20.09], [-3.86, 1.82, 20.19], [-0.0, 0.33, 20.7], [-1.7, 4.99, 22.45], [-3.84, 5.71, 23.27], [-1.11, 3.83, 23.78], [-2.38, 1.53, 23.85], [-11.49, 4.65, 7.39], [-9.58, 5.85, 7.88], [-11.49, 2.96, 7.97], [-7.66, 1.24, 8.47], [-9.57, 5.86, 10.23], [-11.5, 1.18, 10.87], [-9.58, 4.19, 10.9], [-9.58, 2.51, 11.54], [-11.5, 1.06, 13.31], [-9.58, 2.42, 13.96], [0.0, 5.44, 13.96], [-7.66, 3.77, 14.62], [-9.58, 2.28, 16.4], [0.0, 3.63, 17.05], [-9.58, 0.6, 17.05], [-9.58, 4.98, 17.71], [-11.49, 3.66, 19.48], [-9.57, 4.96, 20.16], [-11.49, 1.98, 20.03], [-7.61, 0.18, 20.91], [-9.73, 5.05, 22.55], [-0.09, 0.59, 23.02], [-10.12, 4.07, 24.1], [-9.47, 1.28, 24.33], [-4.33, 4.85, 46.37], [-1.45, 0.2, 46.36], [-5.08, 0.94, 45.95], [-2.2, 4.11, 45.95], [-0.03, 3.25, 45.84], [-2.9, 1.8, 45.84], [-2.89, 4.8, 43.95], [-0.02, 0.25, 43.95], [-3.57, 1.02, 43.53], [-0.7, 4.03, 43.53], [-4.28, 3.25, 43.14], [-1.4, 1.79, 43.14], [-1.45, 4.81, 41.45], [-4.32, 0.23, 41.45], [-2.14, 1.01, 41.05], [-5.02, 4.04, 41.05], [-2.83, 3.26, 40.64], [-11.46, 1.78, 40.64], [-0.05, 4.81, 38.94], [-2.93, 0.23, 38.94], [-0.75, 1.01, 38.53], [-3.62, 4.04, 38.53], [-1.44, 3.26, 38.12], [-4.32, 1.78, 38.12], [-4.4, 4.81, 36.42], [-1.53, 0.23, 36.43], [-5.1, 1.01, 36.02], [-2.23, 4.04, 36.02], [-0.04, 3.26, 35.61], [-2.92, 1.78, 35.61], [-3.01, 4.81, 33.91], [-0.14, 0.23, 33.91], [-3.71, 1.01, 33.5], [-0.83, 4.04, 33.51], [-4.4, 3.26, 33.09], [-1.53, 1.78, 33.1], [-1.62, 4.81, 31.4], [-4.49, 0.23, 31.4], [-2.31, 1.01, 30.99], [-5.19, 4.04, 30.99], [-3.0, 3.26, 30.58], [-0.13, 1.78, 30.58], [-0.21, 4.8, 28.91], [-3.09, 0.23, 28.88], [-0.9, 1.0, 28.49], [-3.79, 4.04, 28.49], [-1.61, 3.27, 28.08], [-4.45, 1.76, 28.0], [-4.43, 4.85, 26.25], [-1.56, 0.21, 26.33], [-10.86, 1.02, 26.09], [-2.28, 4.01, 26.09], [-0.12, 3.23, 25.61], [-2.86, 1.81, 25.4], [-10.07, 4.85, 46.37], [-7.2, 0.2, 46.36], [-10.82, 0.94, 45.95], [-7.95, 4.11, 45.95], [-5.77, 3.25, 45.84], [-8.65, 1.8, 45.84], [-8.64, 4.8, 43.95], [-5.77, 0.25, 43.95], [-9.32, 1.02, 43.53], [-6.44, 4.03, 43.53], [-10.02, 3.25, 43.14], [-7.15, 1.79, 43.14], [-7.19, 4.81, 41.45], [-10.07, 0.23, 41.45], [-7.89, 1.01, 41.05], [-10.76, 4.04, 41.05], [-8.58, 3.26, 40.64], [-5.71, 1.78, 40.64], [-5.8, 4.81, 38.94], [-8.68, 0.23, 38.94], [-6.5, 1.01, 38.53], [-9.37, 4.04, 38.53], [-7.19, 3.26, 38.12], [-10.06, 1.78, 38.12], [-10.15, 4.81, 36.42], [-7.28, 0.23, 36.43], [-10.85, 1.01, 36.02], [-7.98, 4.04, 36.02], [-5.79, 3.26, 35.61], [-8.67, 1.78, 35.61], [-8.76, 4.81, 33.91], [-5.89, 0.23, 33.91], [-9.46, 1.01, 33.5], [-6.58, 4.04, 33.51], [-10.15, 3.26, 33.09], [-7.27, 1.78, 33.1], [-7.36, 4.81, 31.4], [-10.24, 0.23, 31.4], [-8.06, 1.01, 30.99], [-10.93, 4.04, 30.99], [-8.75, 3.26, 30.58], [-5.88, 1.78, 30.58], [-5.94, 4.81, 28.91], [-8.83, 0.23, 28.92], [-6.65, 1.01, 28.47], [-9.52, 4.03, 28.51], [-7.33, 3.28, 28.1], [-10.22, 1.76, 28.13], [-10.2, 4.83, 26.33], [-7.31, 0.21, 26.35], [-5.18, 1.1, 25.94], [-8.03, 3.99, 26.07], [-5.9, 3.32, 25.62], [-8.72, 1.83, 25.69]], "relaxed_positions_A": [[-7.66, 4.65, 7.39], [-5.74, 5.85, 7.88], [-7.66, 2.96, 7.97], [-3.83, 1.24, 8.47], [-5.74, 5.86, 10.23], [-7.66, 1.18, 10.87], [-5.74, 4.19, 10.9], [-5.75, 2.51, 11.54], [-7.66, 1.06, 13.31], [-5.75, 2.42, 13.96], [-7.66, 5.44, 13.96], [-3.83, 3.77, 14.62], [-5.75, 2.28, 16.4], [-7.66, 3.63, 17.05], [-5.75, 0.6, 17.05], [-5.75, 4.98, 17.71], [-7.7, 3.48, 19.51], [-5.75, 4.84, 20.13], [-7.65, 1.82, 20.2], [-3.87, 0.13, 20.89], [-5.77, 4.45, 22.49], [-7.59, 5.81, 23.29], [-5.74, 2.81, 23.28], [-5.66, 1.04, 23.71], [-3.83, 4.65, 7.39], [-1.91, 5.85, 7.88], [-3.83, 2.96, 7.97], [-11.49, 1.24, 8.47], [-1.91, 5.86, 10.23], [-3.83, 1.18, 10.87], [-1.91, 4.19, 10.9], [-1.92, 2.51, 11.54], [-3.83, 1.06, 13.31], [-1.92, 2.42, 13.96], [-3.83, 5.44, 13.96], [0.0, 3.77, 14.62], [-1.92, 2.28, 16.4], [-3.83, 3.63, 17.05], [-1.92, 0.6, 17.05], [-1.92, 4.98, 17.71], [-3.81, 3.47, 19.51], [-1.93, 4.93, 20.12], [-3.85, 1.8, 20.19], [-0.01, 0.3, 20.74], [-1.74, 4.88, 22.49], [-3.85, 5.7, 23.3], [-1.03, 3.68, 23.72], [-2.39, 1.57, 23.84], [-11.49, 4.65, 7.39], [-9.58, 5.85, 7.88], [-11.49, 2.96, 7.97], [-7.66, 1.24, 8.47], [-9.57, 5.86, 10.23], [-11.5, 1.18, 10.87], [-9.58, 4.19, 10.9], [-9.58, 2.51, 11.54], [-11.5, 1.06, 13.31], [-9.58, 2.42, 13.96], [0.0, 5.44, 13.96], [-7.66, 3.77, 14.62], [-9.58, 2.28, 16.4], [0.0, 3.63, 17.05], [-9.58, 0.6, 17.05], [-9.58, 4.98, 17.71], [-11.49, 3.61, 19.48], [-9.58, 4.92, 20.18], [-11.5, 1.94, 20.07], [-7.62, 0.16, 20.88], [-9.73, 4.95, 22.56], [-0.07, 0.43, 23.1], [-10.02, 3.97, 24.17], [-9.44, 1.27, 24.28], [-4.35, 4.83, 46.4], [-1.48, 0.18, 46.4], [-5.1, 0.92, 45.99], [-2.23, 4.1, 45.99], [-0.05, 3.24, 45.88], [-2.93, 1.78, 45.88], [-2.92, 4.78, 43.99], [-0.04, 0.23, 43.99], [-3.6, 1.0, 43.57], [-0.72, 4.01, 43.57], [-4.3, 3.23, 43.18], [-1.43, 1.78, 43.18], [-1.47, 4.8, 41.49], [-4.35, 0.22, 41.49], [-2.17, 0.99, 41.09], [-5.04, 4.02, 41.09], [-2.86, 3.25, 40.68], [-11.48, 1.77, 40.68], [-0.08, 4.8, 38.98], [-2.95, 0.22, 38.98], [-0.78, 0.99, 38.57], [-3.65, 4.02, 38.57], [-1.46, 3.25, 38.16], [-4.34, 1.77, 38.16], [-4.43, 4.8, 36.46], [-1.56, 0.22, 36.47], [-5.13, 0.99, 36.06], [-2.25, 4.02, 36.06], [-0.07, 3.25, 35.65], [-2.95, 1.77, 35.65], [-3.04, 4.8, 33.95], [-0.17, 0.22, 33.95], [-3.73, 0.99, 33.54], [-0.86, 4.02, 33.55], [-4.42, 3.25, 33.13], [-1.55, 1.77, 33.14], [-1.64, 4.8, 31.43], [-4.52, 0.22, 31.44], [-2.34, 0.99, 31.03], [-5.21, 4.02, 31.03], [-3.03, 3.25, 30.62], [-0.16, 1.77, 30.62], [-0.23, 4.79, 28.93], [-3.11, 0.22, 28.91], [-0.92, 0.97, 28.51], [-3.83, 4.03, 28.5], [-1.62, 3.22, 28.12], [-4.46, 1.76, 28.05], [-4.4, 4.86, 26.3], [-1.52, 0.21, 26.3], [-10.83, 1.02, 26.13], [-2.24, 3.98, 26.1], [-0.11, 3.2, 25.64], [-2.86, 1.8, 25.42], [-10.1, 4.83, 46.4], [-7.23, 0.18, 46.4], [-10.85, 0.92, 45.99], [-7.98, 4.1, 45.99], [-5.8, 3.24, 45.88], [-8.67, 1.78, 45.88], [-8.66, 4.78, 43.99], [-5.79, 0.23, 43.99], [-9.34, 1.0, 43.57], [-6.47, 4.01, 43.57], [-10.05, 3.23, 43.18], [-7.18, 1.78, 43.18], [-7.22, 4.8, 41.49], [-10.1, 0.22, 41.49], [-7.92, 0.99, 41.09], [-10.79, 4.02, 41.09], [-8.61, 3.25, 40.68], [-5.74, 1.77, 40.68], [-5.82, 4.8, 38.98], [-8.7, 0.22, 38.98], [-6.52, 0.99, 38.57], [-9.4, 4.02, 38.57], [-7.21, 3.25, 38.16], [-10.09, 1.77, 38.16], [-10.18, 4.8, 36.46], [-7.31, 0.22, 36.47], [-10.88, 0.99, 36.06], [-8.0, 4.02, 36.06], [-5.82, 3.25, 35.65], [-8.69, 1.77, 35.65], [-8.78, 4.8, 33.95], [-5.91, 0.22, 33.95], [-9.48, 0.99, 33.54], [-6.61, 4.02, 33.55], [-10.17, 3.25, 33.13], [-7.3, 1.77, 33.14], [-7.39, 4.8, 31.43], [-10.27, 0.22, 31.44], [-8.09, 0.99, 31.03], [-10.96, 4.02, 31.03], [-8.78, 3.25, 30.62], [-5.91, 1.77, 30.62], [-5.98, 4.79, 28.94], [-8.84, 0.21, 28.95], [-6.68, 0.98, 28.5], [-9.55, 4.01, 28.54], [-7.36, 3.23, 28.13], [-10.22, 1.77, 28.17], [-10.16, 4.83, 26.34], [-7.29, 0.21, 26.37], [-5.14, 1.09, 25.97], [-7.98, 3.98, 26.07], [-5.88, 3.32, 25.64], [-8.71, 1.82, 25.69]], "largest_force_eV_per_A": 0.043}, "notes_on_the_results": {"warnings": ["Alone, the slab of RuP₂ has states deep in its gap, as a face that isn't fully reconstructed does. Its bare levels, the dipole and the work may therefore be far from a real surface's, and so may the line-up where the crystals hardly bond.", "The joined cell has next to no gap in r²SCAN, so the offsets depend on how the states there are filled.", "The joined cell has rearranged, moving an atom of Cu in LaCuO₂ by 1.4 Å, and another search could end elsewhere.", "The crystals have begun to react or mix, and the values include that. These atoms have lost at least half of their shortest bonds to their own crystal, and are bonded to the other: 2 Cu of LaCuO₂ (from O to P) and 2 O of LaCuO₂ (from Cu to P)."]}, "run_times": ["structure search with the learned potential PET-MAD and D3 (180 atoms): 403 s on 16 vCPUs (AMD EPYC).", "r²SCAN+rVV10 potentials and edges of a bulk crystal in our DFT code, 2 runs (4 to 6 atoms): 6 to 9 s each on 16 vCPUs (AMD EPYC, Intel Xeon).", "HSE06 band edges of a bulk crystal in our DFT code, 2 runs (4 to 6 atoms): 5 to 7 s each on 16 vCPUs (AMD EPYC).", "r²SCAN+rVV10 relaxation of a slab in our DFT code, 3 runs (72 to 180 atoms): 94 to 1,075 s each on 16 vCPUs (AMD EPYC).", "r²SCAN+rVV10 single point of a slab in our DFT code, 3 runs (72 to 180 atoms): 54 to 302 s each on 16 vCPUs (AMD EPYC)."]}